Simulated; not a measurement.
{"material": "Pm-3m LuPd(100) on P6₃22 CaTa₄O₁₁(11-22)", "family": "metals on semiconductors and insulators", "design": {"substrate": "CaTa4O11", "film": "LuPd", "fit": 1}, "method": "One abrupt interface between two stoichiometric slabs in vacuum, at 0 K, with the film strained to the substrate. Indices are on the axes of each space group's standard setting. Each crystal was relaxed beforehand in r²SCAN+rVV10 in VASP. The learned potential PET-MAD ranked its faces and endings, and with D3 chose the arrangement, and but for magnetic metals and some other magnets set the film's thinning and inner displacements and each slab's far face, which DFT holds as they are. r²SCAN+rVV10 in our DFT code (PAW, 480 eV, dipole correction) relaxed up to 6 Å on each side of the interface, and the same atoms of each slab alone, for up to three pairs of endings. The values are those of the pair with the highest work of separation less the cost of its two cuts, which is the potential's less what the bare slabs gain in DFT. Band edges are those of the unstrained bulk crystals in HSE06, plus any spin–orbit shift from r²SCAN in VASP, lined up by the atoms' potentials in each slab's middle, and followed to the interface along any field there.", "check_against_measurements": {"summary": "The barriers were compared with published measurements on 249 pairs, whatever face was measured and with a pair's two barriers related by its measured gap, and were 0.45 eV off for electrons and 0.53 for holes (root mean square), with the largest misses on wide gaps. Their differences between two substrates under one metal beat predicting none, though for electrons only narrowly without the gaps of over 5 eV, but those between two metals on one substrate didn't: they were 0.44 eV off against 0.38, though 70% of those measured at 0.2 eV or more had the right sign. The works were compared with those of 62 pairs, mostly from liquid drops on ceramics or glass and then raised by 28% (the median by which the solid metals' calculated surface energies exceed their liquids' measured surface tensions), and were 0.76 J/m² too high on average, most of all on nitrides, SiC and diamond, and their differences were worse than predicting none (1.04 against 0.54 J/m²). The dipole is unchecked. Where two metals' barriers were calculated to differ by 0.65 eV or more, the measured difference was typically a third of that, so a ranking of metals is the calculation's, and may not hold in real contacts. The 25 electron barriers that were calculated at 0.6 eV or less, with 1.5 eV or more for holes, were 0.5 eV too low on average. About a fifth of the library was added after this comparison: most of its magnets, ordered alloys and semimetals, every crystal of over 24 atoms, and those with Pr, Nd or a noble gas. Eleven electron barriers with those metals, seven of them Cr's, were then 0.77 eV off, or 0.43 without Cr on BN, which was 2.2 eV too low. Three more were stopped unfinished.", "properties": {"electron barrier": {"bar": "missed, with an error in a change of substrate of 0.63 eV, against a bar of 0.40 and 1.31 for predicting no change", "least_change_taken_as_resolved": "0.65 eV"}, "hole barrier": {"bar": "missed, with an error in a change of substrate of 0.80 eV, against a bar of 0.40 and 1.71 for predicting no change", "least_change_taken_as_resolved": "0.8 eV"}}, "failed": {"a barrier's change between two metals on one substrate": "an error of 0.44 eV, against a bar of 0.40 and 0.38 for predicting no change", "work of separation": "an error in a change of 1.04 J/m², against a bar of 0.45 and 0.54 for predicting no change"}}, "known_limit": "Against measurements of liquid metals on crystals with a gap, this method's works of separation did worse than predicting no change. They are those of ideal, clean faces, and can be many times the measured ones, above all on diamond, SiC and nitrides. Where our DFT code holds a lanthanide's 4f shell in the core, it uses pslibrary's PAW files with an added f projector. That projector was set by agreement with VASP, so a repeat in VASP isn't wholly independent.", "warnings": ["The 4f electrons of Lu are held in the core, as for a trivalent atom, by pslibrary's PAW files with an added f projector that was set by agreement with VASP.", "Only those faces of CaTa₄O₁₁ that have small cells were tried, so it may have one of lower energy.", "Nothing tests how far the two crystals would react in time, or whether this interface could be grown. Other faces, endings or oxygen contents can give very different values."], "caution": "Some of these results are doubtful; see the notes after them.", "substrate": {"formula": "CaTa4O11", "space_group": "P6_322", "lattice_lengths_A": [6.202, 6.202, 12.276], "face": "(11-22)", "cells_in_the_ending": 1, "outer_planes_before_relaxing": "O₂, O₃ at 0.5 Å, TaO₃ at 0.9 Å, Ta₂O at 1.2 Å (the cut goes through a plane of O₆, and leaves it partly filled, with O₂)", "on_the_relaxed_bare_face": "each element's outermost atom lies at a depth of 0.0 Å for O, 1.1 Å for Ta and 1.6 Å for Ca", "hse06_gap_eV": 4.95, "r2scan_rvv10_gap_without_spin_orbit_coupling_eV": 4.12, "spin_orbit_coupling_included": true, "bare_ionisation_energy_eV": 8.32, "bare_electron_affinity_eV": 3.37}, "film": {"formula": "LuPd", "space_group": "Pm-3m", "lattice_lengths_A": [3.395, 3.395, 3.395], "face": "(100)", "cells_in_the_ending": 1, "outer_planes_before_relaxing": "Lu, Pd at 1.7 Å", "on_the_relaxed_bare_face": "each element's outermost atom lies at a depth of 0.0 Å for Lu and 1.5 Å for Pd", "note": "The lattice lengths are the unstrained crystal's, and the bare levels the strained film's.", "bare_work_function_eV": 3.75}, "fit": "13 cells of LuPd(100) on 1 of CaTa₄O₁₁(11-22), with [013] along [1-100], in 147.8 Å² and 328 atoms; the film is strained by +3.3% and −4.6% in the plane and +1.0% along its normal", "values": {"electron_barrier_eV": 0.74, "hole_barrier_eV": 4.22, "work_of_separation_J_per_m2": 2.47, "shortest_distance_across_A": 2.06, "interface_dipole_eV": -0.35}, "standard_errors": {}, "definitions": {"electron_barrier_eV": "The substrate's conduction edge less the Fermi level.", "hole_barrier_eV": "The Fermi level less the substrate's valence edge.", "work_of_separation_J_per_m2": "The energy to part the interface into two relaxed slabs, with the film still strained.", "shortest_distance_across_A": "The shortest distance between an atom of the substrate and one of the film.", "interface_dipole_eV": "How far joining raises the film's levels against the substrate's, from where a common vacuum level puts them."}, "search": ["the learned potential PET-MAD, with D3's dispersion, relaxed 64 placings of 4 pairs of endings, and has a work of separation of 2.52 J/m² for this one", "CaTa₄O₁₁ ends, before relaxing and in one cell of its face, in O₂, O₃ at 0.5 Å, TaO₃ at 0.9 Å, Ta₂O at 1.2 Å (the cut goes through a plane of O₆, and leaves it partly filled, with O₂)", "LuPd ends, before relaxing and in one cell of its face, in Lu, Pd at 1.7 Å"], "other_endings": ["in the same DFT with CaTa₄O₁₁ ending in O, O₂ at 0.5 Å, O₃ at 0.9 Å, TaO₂ at 1.3 Å (the cut goes through a plane of TaO₅, and leaves it partly filled, with O), which ranks 0.09 J/m² behind: electron barrier 0.40 eV, hole barrier 4.56 eV, dipole −0.50 eV and work of separation 2.50 J/m², with a bare ionisation energy of 8.80 eV for CaTa₄O₁₁ and Lu–O nearest across (its joined cell's furthest atom, of Lu, moved 1.92 Å; less sure, for a rearranged joined cell and an unsettled relaxation)"], "bonding": "shortest distance across 2.06 Å (Lu–O, the film's atom first); contacts within 1.17 times their covalent radii and 0.7 Å of both atoms' shortest: Lu–O 15.6 per nm² at 2.06–2.51 Å, Lu–Ta 0.7 per nm² at 2.99 Å", "structure": {"cell_A": [[10.743, 0.0, 0.0], [0.0, 13.754, 0.0], [0.0, 0.0, 46.08]], "symbols": "O O O O O O O O Ta Ta Ta O O O Ca Ca Ta Ta O O O Ta Ta Ta O O O O O O O O O O O O O O O O Ta Ta Ta O O O Ca Ca Ta Ta O O O Ta Ta Ta O O O O O O O O O O O O O O O O Ta Ta Ta O O O Ca Ca Ta Ta O O O Ta Ta Ta O O O O O O O O O O O O O O O O Ta Ta Ta O O O Ca Ca Ta Ta O O O Ta Ta Ta O O O O O O O O O O O O O O O O Ta Ta Ta O O O Ca Ca Ta Ta O O O Ta Ta Ta O O O O O O O O O O O O O O O O Ta Ta Ta O O O Ca Ca Ta Ta O O O Ta Ta Ta O O O O O O O O O O O O O O O O Ta Ta Ta O O O Ca Ca Ta Ta O O O Ta Ta Ta O O O O O O O O Pd Lu Pd Lu Pd Lu Pd Lu Pd Lu Pd Lu Pd Lu Pd Lu Pd Lu Pd Lu Pd Lu Pd Lu Pd Lu Pd Lu Pd Lu Pd Lu Pd Lu Pd Lu Pd Lu Pd Lu Pd Lu Pd Lu Pd Lu Pd Lu Pd Lu Pd Lu Pd Lu Pd Lu Pd Lu Pd Lu Pd Lu Pd Lu Pd Lu Pd Lu Pd Lu Pd Lu Pd Lu Pd Lu Pd Lu Pd Lu Pd Lu Pd Lu Pd Lu Pd Lu Pd Lu Pd Lu Pd Lu Pd Lu Pd Lu Pd Lu Pd Lu Pd Lu", "substrate_atoms": 224, "positions_from_the_learned_potential_A": [[1.35, 1.03, 6.72], [7.32, 13.14, 7.04], [8.83, 1.74, 7.05], [5.14, 10.61, 7.3], [3.23, 12.83, 7.44], [7.33, 5.81, 7.66], [9.06, 8.02, 7.62], [1.49, 8.09, 7.62], [10.58, 1.36, 7.81], [3.07, 0.93, 7.88], [7.04, 0.98, 7.81], [2.99, 5.79, 7.88], [5.12, 1.21, 7.56], [0.25, 5.64, 8.14], [7.09, 11.26, 8.34], [8.86, 4.39, 8.47], [1.78, 4.48, 8.45], [3.86, 11.23, 8.39], [0.14, 3.11, 8.35], [5.28, 7.68, 8.26], [2.82, 2.9, 7.99], [7.31, 7.33, 8.61], [3.43, 7.55, 8.72], [10.69, 7.62, 8.52], [1.38, 0.69, 9.11], [9.6, 0.21, 8.99], [7.34, 2.59, 9.14], [3.28, 9.47, 9.06], [5.15, 11.95, 9.54], [7.03, 0.01, 9.52], [9.01, 6.62, 9.58], [7.63, 9.24, 9.58], [2.32, 11.79, 9.8], [1.68, 7.34, 9.91], [3.66, 0.59, 9.74], [10.4, 9.06, 9.89], [8.57, 11.58, 10.21], [2.07, 4.48, 10.26], [3.97, 6.73, 10.39], [6.65, 6.69, 10.37], [5.39, 13.58, 10.7], [8.9, 13.41, 10.68], [1.97, 13.4, 10.72], [8.43, 4.36, 10.76], [0.04, 13.27, 11.13], [5.66, 4.18, 11.08], [1.68, 9.76, 10.98], [3.63, 2.92, 11.28], [7.2, 2.92, 11.04], [8.87, 9.73, 10.96], [5.59, 1.63, 11.22], [0.01, 6.17, 11.3], [8.43, 1.39, 11.43], [1.91, 6.18, 11.5], [8.87, 6.16, 11.5], [5.4, 6.02, 11.68], [6.66, 12.86, 11.87], [3.99, 12.92, 11.83], [2.12, 1.19, 11.95], [8.71, 8.04, 11.98], [10.43, 10.58, 12.06], [1.8, 12.14, 12.32], [3.58, 5.23, 12.27], [2.32, 7.76, 12.47], [7.69, 10.31, 12.52], [7.16, 5.98, 12.69], [8.95, 12.85, 12.69], [5.08, 7.57, 12.83], [3.35, 10.08, 12.98], [7.4, 3.17, 13.05], [9.41, 5.25, 13.18], [1.33, 5.25, 13.18], [0.0, 12.08, 13.27], [3.44, 11.97, 13.49], [7.3, 11.97, 13.49], [3.05, 2.94, 13.51], [5.37, 11.78, 13.87], [0.29, 2.75, 13.87], [7.16, 8.33, 13.88], [8.95, 1.46, 13.88], [1.79, 1.46, 13.88], [3.58, 8.33, 13.88], [0.29, 0.16, 13.89], [5.37, 4.89, 13.89], [3.05, 13.73, 14.25], [7.3, 4.7, 14.27], [3.44, 4.7, 14.27], [0.0, 4.59, 14.49], [1.33, 11.42, 14.58], [9.41, 11.42, 14.58], [7.4, 13.5, 14.7], [3.35, 6.59, 14.78], [5.08, 9.09, 14.93], [7.16, 10.69, 15.07], [8.95, 3.81, 15.07], [7.69, 6.36, 15.23], [2.32, 8.91, 15.29], [1.79, 4.58, 15.46], [3.58, 11.45, 15.46], [10.45, 6.17, 15.6], [8.72, 8.68, 15.74], [2.03, 1.77, 15.82], [4.04, 3.85, 15.95], [6.7, 3.85, 15.95], [5.37, 10.68, 16.04], [8.81, 10.57, 16.26], [1.93, 10.57, 16.26], [8.42, 1.54, 16.27], [0.0, 10.38, 16.63], [5.66, 1.35, 16.64], [1.79, 6.93, 16.65], [3.58, 0.06, 16.65], [7.16, 0.06, 16.65], [8.95, 6.93, 16.65], [5.66, 12.52, 16.66], [0.0, 3.49, 16.66], [8.42, 12.33, 17.02], [1.93, 3.3, 17.03], [8.81, 3.3, 17.03], [5.37, 3.19, 17.25], [6.7, 10.02, 17.34], [4.04, 10.02, 17.34], [2.03, 12.1, 17.47], [8.72, 5.19, 17.55], [10.45, 7.7, 17.7], [1.79, 9.29, 17.84], [3.58, 2.42, 17.84], [2.32, 4.96, 18.0], [7.69, 7.51, 18.06], [7.16, 3.18, 18.22], [8.95, 10.06, 18.22], [5.08, 4.77, 18.36], [3.35, 7.28, 18.51], [7.4, 0.37, 18.59], [9.41, 2.45, 18.72], [1.33, 2.45, 18.72], [0.0, 9.28, 18.81], [3.44, 9.17, 19.03], [7.3, 9.17, 19.03], [3.05, 0.14, 19.04], [5.37, 8.98, 19.4], [0.29, 13.71, 19.4], [7.16, 5.54, 19.41], [8.95, 12.41, 19.41], [1.79, 12.41, 19.41], [3.58, 5.54, 19.41], [0.29, 11.12, 19.42], [5.37, 2.09, 19.43], [3.05, 10.93, 19.79], [7.3, 1.9, 19.8], [3.44, 1.9, 19.8], [0.0, 1.79, 20.02], [1.33, 8.62, 20.11], [9.41, 8.62, 20.11], [7.4, 10.7, 20.24], [3.35, 3.79, 20.32], [5.08, 6.3, 20.46], [7.16, 7.89, 20.61], [8.95, 1.02, 20.61], [7.63, 3.59, 20.82], [2.28, 6.11, 20.87], [1.78, 1.77, 21.04], [3.57, 8.7, 21.05], [10.42, 3.38, 21.16], [8.78, 5.89, 21.27], [2.07, 12.68, 21.39], [3.98, 0.97, 21.47], [6.69, 1.07, 21.44], [5.35, 7.8, 21.67], [8.8, 7.78, 21.73], [1.99, 7.76, 21.8], [8.45, 12.49, 21.84], [0.02, 7.62, 22.27], [5.67, 12.31, 22.04], [1.74, 4.05, 22.05], [3.63, 10.98, 22.07], [7.1, 11.0, 22.13], [8.9, 4.14, 22.17], [5.66, 9.7, 22.24], [0.03, 0.6, 22.3], [8.43, 9.56, 22.49], [1.97, 0.42, 22.62], [8.86, 0.46, 22.56], [5.38, 0.41, 22.66], [6.61, 7.16, 22.94], [3.99, 7.17, 22.92], [2.09, 9.38, 23.17], [8.72, 2.37, 23.04], [10.45, 4.83, 23.31], [1.76, 6.56, 23.46], [3.76, 13.22, 23.46], [2.31, 2.05, 23.65], [7.75, 4.79, 23.65], [7.13, 0.36, 23.74], [8.93, 7.29, 23.73], [5.06, 1.96, 23.76], [3.4, 4.41, 23.63], [7.32, 11.35, 24.12], [9.45, 13.39, 24.35], [1.44, 13.24, 24.28], [10.67, 6.48, 24.21], [3.4, 6.12, 24.63], [7.3, 6.44, 24.73], [3.13, 11.0, 25.18], [5.32, 6.07, 25.02], [0.73, 10.75, 26.07], [7.1, 2.78, 24.57], [8.81, 9.56, 24.66], [1.92, 9.44, 25.08], [3.62, 2.89, 24.84], [0.22, 8.33, 25.23], [5.54, 13.02, 25.72], [3.09, 7.94, 25.47], [7.62, 12.88, 25.28], [3.47, 12.96, 25.43], [0.05, 12.66, 25.64], [1.23, 5.8, 25.7], [9.3, 6.13, 25.81], [7.26, 8.2, 25.58], [3.51, 1.12, 25.97], [5.29, 3.07, 25.95], [9.11, 11.56, 26.11], [7.7, 1.06, 26.31], [1.86, 12.95, 26.62], [10.61, 1.49, 39.36], [8.54, 2.55, 37.9], [10.61, 1.48, 36.11], [8.55, 2.54, 34.42], [10.61, 1.48, 32.71], [8.58, 2.6, 30.99], [10.57, 1.35, 29.56], [9.07, 2.28, 27.48], [0.69, 12.07, 39.36], [9.37, 13.13, 37.9], [0.69, 12.06, 36.11], [9.37, 13.12, 34.42], [0.7, 12.06, 32.71], [9.3, 13.1, 31.16], [0.54, 12.17, 29.45], [8.77, 13.06, 27.98], [4.0, 13.12, 39.36], [1.93, 0.43, 37.9], [4.0, 13.12, 36.11], [1.94, 0.42, 34.42], [4.0, 13.12, 32.71], [1.97, 0.39, 31.05], [4.04, 13.3, 29.23], [1.95, 1.03, 27.68], [7.3, 0.43, 39.36], [5.24, 1.49, 37.9], [7.3, 0.43, 36.11], [5.24, 1.48, 34.42], [7.31, 0.42, 32.71], [5.14, 1.57, 30.98], [7.1, 0.55, 29.59], [5.56, 1.27, 27.14], [1.52, 8.89, 39.36], [10.2, 9.95, 37.9], [1.52, 8.89, 36.11], [10.2, 9.95, 34.42], [1.52, 8.89, 32.71], [10.21, 9.94, 31.04], [1.44, 8.85, 29.17], [10.07, 10.26, 27.75], [4.82, 9.95, 39.36], [2.76, 11.01, 37.9], [4.83, 9.95, 36.11], [2.76, 11.0, 34.42], [4.83, 9.95, 32.71], [2.75, 11.0, 31.0], [4.8, 9.77, 29.32], [2.51, 11.13, 27.67], [8.13, 11.01, 39.36], [6.07, 12.07, 37.9], [8.13, 11.01, 36.11], [6.07, 12.06, 34.42], [8.13, 11.0, 32.71], [6.0, 12.06, 31.02], [7.89, 10.77, 29.41], [5.72, 11.77, 27.61], [2.34, 5.72, 39.36], [0.28, 6.78, 37.9], [2.35, 5.72, 36.11], [0.28, 6.77, 34.42], [2.35, 5.71, 32.71], [0.29, 6.74, 30.92], [2.43, 5.88, 29.34], [0.18, 7.13, 27.23], [5.65, 6.78, 39.36], [3.59, 7.84, 37.9], [5.65, 6.77, 36.11], [3.59, 7.83, 34.42], [5.66, 6.77, 32.71], [3.56, 7.85, 31.03], [5.68, 6.71, 29.3], [3.55, 7.87, 27.6], [8.95, 7.83, 39.36], [6.89, 8.89, 37.9], [8.96, 7.83, 36.11], [6.89, 8.89, 34.42], [8.96, 7.83, 32.71], [6.87, 8.81, 31.06], [9.06, 7.88, 29.27], [6.94, 8.51, 27.63], [3.17, 2.54, 39.36], [1.11, 3.6, 37.9], [3.17, 2.54, 36.11], [1.11, 3.6, 34.42], [3.18, 2.54, 32.71], [1.29, 3.56, 30.88], [3.51, 2.91, 29.08], [1.76, 4.36, 27.21], [6.48, 3.6, 39.36], [4.41, 4.66, 37.9], [6.48, 3.6, 36.11], [4.42, 4.66, 34.42], [6.48, 3.6, 32.71], [4.52, 4.74, 30.92], [6.61, 3.56, 29.25], [5.2, 4.89, 27.05], [9.78, 4.66, 39.36], [7.72, 5.72, 37.9], [9.78, 4.66, 36.11], [7.72, 5.71, 34.42], [9.79, 4.66, 32.71], [7.8, 5.71, 30.96], [10.22, 4.51, 29.13], [8.26, 5.42, 27.61]], "relaxed_positions_A": [[1.35, 1.03, 6.72], [7.32, 13.14, 7.04], [8.83, 1.74, 7.05], [5.14, 10.61, 7.3], [3.23, 12.83, 7.44], [7.33, 5.81, 7.66], [9.06, 8.02, 7.62], [1.49, 8.09, 7.62], [10.58, 1.36, 7.81], [3.07, 0.93, 7.88], [7.04, 0.98, 7.81], [2.99, 5.79, 7.88], [5.12, 1.21, 7.56], [0.25, 5.64, 8.14], [7.09, 11.26, 8.34], [8.86, 4.39, 8.47], [1.78, 4.48, 8.45], [3.86, 11.23, 8.39], [0.14, 3.11, 8.35], [5.28, 7.68, 8.26], [2.82, 2.9, 7.99], [7.31, 7.33, 8.61], [3.43, 7.55, 8.72], [10.69, 7.62, 8.52], [1.38, 0.69, 9.11], [9.6, 0.21, 8.99], [7.34, 2.59, 9.14], [3.28, 9.47, 9.06], [5.15, 11.95, 9.54], [7.03, 0.01, 9.52], [9.01, 6.62, 9.58], [7.63, 9.24, 9.58], [2.32, 11.79, 9.8], [1.68, 7.34, 9.91], [3.66, 0.59, 9.74], [10.4, 9.06, 9.89], [8.57, 11.58, 10.21], [2.07, 4.48, 10.26], [3.97, 6.73, 10.39], [6.65, 6.69, 10.37], [5.39, 13.58, 10.7], [8.9, 13.41, 10.68], [1.97, 13.4, 10.72], [8.43, 4.36, 10.76], [0.04, 13.27, 11.13], [5.66, 4.18, 11.08], [1.68, 9.76, 10.98], [3.63, 2.92, 11.28], [7.2, 2.92, 11.04], [8.87, 9.73, 10.96], [5.59, 1.63, 11.22], [0.01, 6.17, 11.3], [8.43, 1.39, 11.43], [1.91, 6.18, 11.5], [8.87, 6.16, 11.5], [5.4, 6.02, 11.68], [6.66, 12.86, 11.87], [3.99, 12.92, 11.83], [2.12, 1.19, 11.95], [8.71, 8.04, 11.98], [10.43, 10.58, 12.06], [1.8, 12.14, 12.32], [3.58, 5.23, 12.27], [2.32, 7.76, 12.47], [7.69, 10.31, 12.52], [7.16, 5.98, 12.69], [8.95, 12.85, 12.69], [5.08, 7.57, 12.83], [3.35, 10.08, 12.98], [7.4, 3.17, 13.05], [9.41, 5.25, 13.18], [1.33, 5.25, 13.18], [0.0, 12.08, 13.27], [3.44, 11.97, 13.49], [7.3, 11.97, 13.49], [3.05, 2.94, 13.51], [5.37, 11.78, 13.87], [0.29, 2.75, 13.87], [7.16, 8.33, 13.88], [8.95, 1.46, 13.88], [1.79, 1.46, 13.88], [3.58, 8.33, 13.88], [0.29, 0.16, 13.89], [5.37, 4.89, 13.89], [3.05, 13.73, 14.25], [7.3, 4.7, 14.27], [3.44, 4.7, 14.27], [0.0, 4.59, 14.49], [1.33, 11.42, 14.58], [9.41, 11.42, 14.58], [7.4, 13.5, 14.7], [3.35, 6.59, 14.78], [5.08, 9.09, 14.93], [7.16, 10.69, 15.07], [8.95, 3.81, 15.07], [7.69, 6.36, 15.23], [2.32, 8.91, 15.29], [1.79, 4.58, 15.46], [3.58, 11.45, 15.46], [10.45, 6.17, 15.6], [8.72, 8.68, 15.74], [2.03, 1.77, 15.82], [4.04, 3.85, 15.95], [6.7, 3.85, 15.95], [5.37, 10.68, 16.04], [8.81, 10.57, 16.26], [1.93, 10.57, 16.26], [8.42, 1.54, 16.27], [0.0, 10.38, 16.63], [5.66, 1.35, 16.64], [1.79, 6.93, 16.65], [3.58, 0.06, 16.65], [7.16, 0.06, 16.65], [8.95, 6.93, 16.65], [5.66, 12.52, 16.66], [0.0, 3.49, 16.66], [8.42, 12.33, 17.02], [1.93, 3.3, 17.03], [8.81, 3.3, 17.03], [5.37, 3.19, 17.25], [6.7, 10.02, 17.34], [4.04, 10.02, 17.34], [2.03, 12.1, 17.47], [8.72, 5.19, 17.55], [10.45, 7.7, 17.7], [1.79, 9.29, 17.84], [3.58, 2.42, 17.84], [2.32, 4.96, 18.0], [7.69, 7.51, 18.06], [7.16, 3.18, 18.22], [8.95, 10.06, 18.22], [5.08, 4.77, 18.36], [3.35, 7.28, 18.51], [7.4, 0.37, 18.59], [9.41, 2.45, 18.72], [1.33, 2.45, 18.72], [0.0, 9.28, 18.81], [3.44, 9.17, 19.03], [7.3, 9.17, 19.03], [3.05, 0.14, 19.04], [5.37, 8.98, 19.4], [0.29, 13.71, 19.4], [7.16, 5.54, 19.41], [8.95, 12.41, 19.41], [1.79, 12.41, 19.41], [3.58, 5.54, 19.41], [0.29, 11.12, 19.42], [5.37, 2.09, 19.43], [3.05, 10.93, 19.79], [7.3, 1.9, 19.8], [3.44, 1.9, 19.8], [0.0, 1.79, 20.02], [1.33, 8.62, 20.11], [9.41, 8.62, 20.11], [7.4, 10.7, 20.24], [3.35, 3.79, 20.32], [5.08, 6.3, 20.46], [7.16, 7.89, 20.61], [8.95, 1.02, 20.61], [7.64, 3.58, 20.79], [2.28, 6.11, 20.84], [1.79, 1.77, 21.01], [3.57, 8.7, 21.02], [10.41, 3.39, 21.12], [8.75, 5.89, 21.26], [2.07, 12.7, 21.36], [4.04, 0.98, 21.4], [6.74, 1.04, 21.45], [5.33, 7.82, 21.68], [8.8, 7.78, 21.75], [2.01, 7.74, 21.85], [8.47, 12.47, 21.81], [0.01, 7.59, 22.26], [5.65, 12.28, 21.98], [1.75, 4.03, 22.06], [3.62, 10.98, 22.1], [7.11, 11.03, 22.19], [8.91, 4.15, 22.17], [5.67, 9.69, 22.26], [-0.03, 0.69, 22.2], [8.41, 9.54, 22.5], [1.83, 0.4, 22.65], [8.74, 0.48, 22.53], [5.32, 0.38, 22.65], [6.57, 7.14, 22.95], [3.91, 7.2, 22.85], [2.04, 9.35, 23.12], [8.69, 2.39, 23.03], [10.43, 4.84, 23.3], [1.74, 6.53, 23.49], [3.77, 13.14, 23.48], [2.25, 2.01, 23.63], [7.72, 4.8, 23.63], [7.08, 0.3, 23.69], [8.9, 7.29, 23.73], [4.97, 1.87, 23.76], [3.39, 4.37, 23.6], [7.38, 11.41, 24.12], [9.42, 13.45, 24.28], [1.26, 13.18, 24.15], [10.65, 6.48, 24.22], [3.35, 6.03, 24.71], [7.26, 6.43, 24.72], [3.16, 10.95, 25.14], [5.28, 6.02, 25.04], [0.75, 10.78, 25.97], [6.92, 2.81, 24.41], [8.75, 9.58, 24.68], [1.91, 9.45, 25.06], [3.52, 2.9, 24.88], [0.2, 8.3, 25.27], [5.62, 13.05, 25.79], [3.08, 7.95, 25.43], [7.74, 13.02, 25.37], [3.63, 12.89, 25.47], [-0.01, 12.74, 25.64], [1.15, 5.77, 25.71], [9.24, 6.1, 25.82], [7.21, 8.16, 25.58], [3.58, 1.07, 25.96], [5.22, 3.12, 25.91], [9.16, 11.51, 26.13], [7.48, 1.3, 26.03], [1.95, 12.91, 26.51], [10.63, 1.47, 39.28], [8.57, 2.53, 37.81], [10.63, 1.47, 36.03], [8.57, 2.53, 34.34], [10.64, 1.47, 32.63], [8.62, 2.61, 30.8], [10.61, 1.31, 29.45], [9.07, 1.94, 27.22], [0.72, 12.05, 39.28], [9.4, 13.11, 37.81], [0.72, 12.05, 36.03], [9.4, 13.11, 34.34], [0.72, 12.05, 32.63], [9.37, 13.14, 31.13], [0.62, 12.1, 29.42], [8.91, 12.76, 28.11], [4.02, 13.11, 39.28], [1.96, 0.42, 37.81], [4.02, 13.11, 36.03], [1.96, 0.41, 34.34], [4.03, 13.11, 32.63], [2.0, 0.39, 30.96], [4.06, 13.31, 29.22], [1.98, 0.98, 27.54], [7.33, 0.42, 39.28], [5.26, 1.48, 37.81], [7.33, 0.41, 36.03], [5.27, 1.47, 34.34], [7.33, 0.41, 32.63], [5.21, 1.55, 30.88], [7.23, 0.58, 29.42], [5.55, 1.36, 27.1], [1.54, 8.88, 39.28], [10.22, 9.94, 37.81], [1.54, 8.88, 36.03], [10.22, 9.93, 34.34], [1.55, 8.88, 32.63], [10.23, 9.94, 30.94], [1.49, 8.83, 29.12], [10.23, 10.11, 27.6], [4.85, 9.94, 39.28], [2.78, 11.0, 37.81], [4.85, 9.94, 36.03], [2.79, 10.99, 34.34], [4.85, 9.93, 32.63], [2.81, 11.0, 30.91], [4.79, 9.74, 29.21], [2.56, 11.11, 27.57], [8.15, 11.0, 39.28], [6.09, 12.06, 37.81], [8.16, 10.99, 36.03], [6.09, 12.05, 34.34], [8.16, 10.99, 32.63], [6.07, 12.08, 30.92], [7.85, 10.58, 29.27], [5.75, 11.82, 27.6], [2.37, 5.71, 39.28], [0.31, 6.77, 37.81], [2.37, 5.7, 36.03], [0.31, 6.76, 34.34], [2.37, 5.7, 32.63], [0.27, 6.7, 30.84], [2.39, 5.86, 29.29], [0.17, 7.04, 27.24], [5.67, 6.76, 39.28], [3.61, 7.82, 37.81], [5.68, 6.76, 36.03], [3.61, 7.82, 34.34], [5.68, 6.76, 32.63], [3.57, 7.82, 30.96], [5.67, 6.68, 29.27], [3.52, 7.81, 27.53], [8.98, 7.82, 39.28], [6.92, 8.88, 37.81], [8.98, 7.82, 36.03], [6.92, 8.88, 34.34], [8.99, 7.82, 32.63], [6.86, 8.8, 31.0], [9.06, 7.87, 29.2], [6.91, 8.45, 27.6], [3.19, 2.53, 39.28], [1.13, 3.59, 37.81], [3.2, 2.53, 36.03], [1.13, 3.59, 34.34], [3.2, 2.53, 32.63], [1.29, 3.55, 30.8], [3.49, 2.86, 29.06], [1.78, 4.32, 27.12], [6.5, 3.59, 39.28], [4.44, 4.65, 37.81], [6.5, 3.59, 36.03], [4.44, 4.64, 34.34], [6.51, 3.59, 32.63], [4.51, 4.71, 30.86], [6.55, 3.57, 29.21], [5.12, 4.91, 26.99], [9.81, 4.65, 39.28], [7.74, 5.71, 37.81], [9.81, 4.65, 36.03], [7.75, 5.7, 34.34], [9.81, 4.64, 32.63], [7.78, 5.71, 30.91], [10.26, 4.32, 28.95], [8.27, 5.33, 27.59]], "largest_force_eV_per_A": 0.047}, "notes_on_the_results": {"warnings": ["CaTa₄O₁₁'s bare levels, and so the dipole, are those of its partly filled plane, and may be far from a real surface's. So may the line-up, where the crystals hardly bond."]}, "run_times": ["structure search with the learned potential PET-MAD and D3 (328 atoms): 1,878 s on 16 vCPUs (AMD EPYC).", "r²SCAN+rVV10 potentials and edges of a bulk crystal in our DFT code (32 atoms): 14 s on 16 vCPUs (AMD EPYC).", "HSE06 band edges of a bulk crystal in our DFT code (32 atoms): 20 s on 60 vCPUs (AMD EPYC).", "r²SCAN+rVV10 relaxation of a slab in our DFT code, 6 runs (328 atoms): 3,967 to 13,726 s each on 60 vCPUs (AMD EPYC, Intel Xeon).", "r²SCAN+rVV10 single point of a slab in our DFT code, 2 runs (328 atoms): 3,692 to 7,305 s each on 60 vCPUs (AMD EPYC, Intel Xeon).", "r²SCAN+rVV10 relaxation of a slab in our DFT code, 2 runs (224 atoms): 330 to 365 s each on 16 vCPUs (AMD EPYC, Intel Xeon).", "r²SCAN+rVV10 single point of a slab in our DFT code, 2 runs (224 atoms): 263 to 350 s each on 16 vCPUs (AMD EPYC).", "r²SCAN+rVV10 relaxation of a slab in our DFT code (104 atoms): 835 s on 16 vCPUs (AMD EPYC).", "r²SCAN+rVV10 single point of a slab in our DFT code (104 atoms): 610 s on 16 vCPUs (AMD EPYC)."]}